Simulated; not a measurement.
{"formula": "La9Al3O2", "space_group": "P-3m1", "property": "plasma frequency and Fermi velocity", "method": {"name": "r²SCAN", "program": "The DFT code and BoltzTraP2 26.3.1", "known_error": "In our tests on 28 metals, its plasma frequencies missed the measured ones by 13% in the median and were mostly too high, most of all in the magnets Fe and FeSn, at 1.7 and 2.6 times the measured."}, "notes": ["BoltzTraP2 interpolated the bands from 1117 irreducible k-points. The sums over the Fermi surface are at 300 K, without spin–orbit coupling. The plasma frequency is Drude's, unscreened. All electrons are taken to have one mean free path λ, which isn't calculated. Correlations that make electrons heavier are left out."], "values": {"plasma_frequency_eV": 2.86, "rms_fermi_velocity_1e5_m_per_s": 3.71, "resistivity_times_mean_free_path_1e-16_ohm_m2": 23.4, "lowest_plasma_frequency_eV": 2.75, "highest_plasma_frequency_eV": 3.08, "resistivity_times_mean_free_path_along_best_axis_1e-16_ohm_m2": 19.9, "resistivity_times_mean_free_path_along_worst_axis_1e-16_ohm_m2": 25.7}, "structure": {"cell": {"a": 7.141, "c": 8.758}, "sites": [["La", "3e", 0.5, 0, 0], ["La", "6i", 0.1682, 0.8318, 0.3327], ["Al", "1a", 0, 0, 0], ["Al", "2d", "1/3", "2/3", 0.6661], ["O", "2d", "1/3", "2/3", 0.1607]], "relaxed_in": "r²SCAN", "starting_structure": "a guess, made by putting other elements into a known structure and scaling its cell"}, "ground_state": {"method": "r²SCAN", "program": "dft", "energy_above_hull_meV_per_atom": 78, "magnetic_order": "none"}, "notes_on_the_results": {"notes": ["The plasma frequency is 2.75 eV in the ab plane and 3.08 along c, with a root mean square of 2.86.", "The resistivity times λ is 25.7 × 10⁻¹⁶ Ω m² in the ab plane and 19.9 along c, with a harmonic mean of 23.4."]}, "run_times": {"this_property": ["r²SCAN single point with band energies, 9 runs (14 atoms, 144 k-points): from 11 s (bands at 31 k-points) to 74 s (bands at 1,117 k-points) on 16 vCPUs (AMD EPYC), summing to 4.5 min.", "BoltzTraP2, band interpolation and Boltzmann transport, 5 runs (14 atoms): from 3 s (10 bands, 31 irreducible k-points) to 14 s (11 bands, 1,117 irreducible k-points) on 4 vCPUs (Intel Xeon), summing to 27 s.", "Together these used 74 vCPU-minutes."]}}